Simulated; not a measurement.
{"formula": "CsMnS2", "space_group": "C2/m", "property": "altermagnetism and spin splitting", "method": {"name": "r²SCAN+rVV10", "program": "dft", "known_error": "Its classing of a given order agreed with a second analysis for all 137 antiferromagnets in our tests, so it is as sure as the calculated order and structure."}, "notes": ["The remaining notes are on the crystal's structure and ground state.", "Without a U, the gap in r²SCAN+rVV10 of a compound with moments on an open d shell can be several times too narrow.", "r²SCAN+rVV10 can choose the wrong magnetic order, or give one to a crystal that really has none."], "caution": "The crystal's structure or ground state is in some doubt; see the notes after the results.", "values": {"is_altermagnet": false, "largest_spin_moment_within_a_sphere_μB": 3.19}, "structure": {"cell": {"a": 12.631, "b": 5.74, "c": 7.078, "beta": 114.06}, "sites": [["Cs", "4i", 0.1717, 0, 0.6639], ["Mn", "4g", 0, 0.2524, 0], ["S", "4i", 0.1467, 0, 0.1528], ["S", "4i", 0.4686, 0, 0.7366]], "relaxed_in": "r²SCAN+rVV10", "starting_structure": "a guess, made by putting other elements into another crystal's structure, and relaxing or resizing it with learned potentials"}, "ground_state": {"method": "r²SCAN+rVV10", "program": "dft", "energy_above_hull_meV_per_atom": 41, "magnetic_order": "antiferromagnetic"}, "notes_on_the_results": {"notes": ["In the calculated order, spins are opposed in all of the Mn–Mn pairs at 2.84 Å and in all at 2.90 Å. The real crystal's pattern can be another.", "It isn't an altermagnet, since an inversion takes one spin's atoms to the other's, which makes the two spins' bands the same at every k-point. None of the orders that were searched is one.", "The remaining notes are on the crystal's structure and ground state.", "The crystal's relaxation began in space group Immm with 8 atoms in the primitive cell, and didn't keep that symmetry.", "Against the structure on which the magnetic orders were first compared, the lowest one's relaxation strains the crystal by up to 9.9% and shifts atoms by up to 0.38 Å."]}}